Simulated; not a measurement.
{"formula": "GeTe2", "space_group": "Fdd2", "property": "band gap", "method": {"name": "HSE06, without phonons or spin–orbit coupling, but for the values that name the coupling", "program": "dft", "known_error": "In our tests on 150 semiconductors to which it gave 1 to 4 eV, HSE06 missed the measured gap by 0.3 eV on average, and was up to about 1 eV too narrow in ionic ones."}, "notes": ["The change that spin–orbit coupling makes to the gap is from HSE06 made self-consistent with it.", "HSE06's band edges weren't searched for again with the coupling, so its gap with that may really be narrower.", "In our tests on 16 gaps under 4 eV, HSE06 with the coupling was 0.2 eV narrower than measured on average, and it can be 1 eV narrower in an ionic crystal."], "caution": "The crystal's structure or ground state is in some doubt; see the notes after the results.", "values": {"band_gap_eV": 1.28, "gap_type": "direct", "valence_top_at": "Γ", "conduction_bottom_at": "Γ", "least_direct_gap_eV": 1.28, "band_gap_with_spin_orbit_eV": 1.04, "least_direct_gap_with_spin_orbit_eV": 1.04}, "measured": ["Measured on GeTe2 (phase not stated): optical gap 0.7 eV (film, crystallised by annealing at 200 C, 100 nm thick, Tauc plot).", "Measured on GeTe2 (phase not stated): optical gap 0.84 eV (film, annealed at 60 °C, partly crystallised, Tauc plot).", "Measured on GeTe2 (phase not stated): optical gap 0.82 eV (film, annealed at 100 °C, partly crystallised, Tauc plot)."], "structure": {"cell": {"a": 13.406, "b": 25.673, "c": 7.635}, "sites": [["Ge", "8a", 0, 0, 0], ["Ge", "16b", 0.129, 0.1108, 0.2641], ["Te", "16b", 0.0499, 0.426, 0.2836], ["Te", "16b", 0.0563, 0.3713, 0.8322], ["Te", "16b", 0.0809, 0.2678, 0.4065]], "relaxed_in": "r²SCAN+rVV10", "starting_structure": "a guess, made by putting other elements into another crystal's structure, and relaxing or resizing it with learned potentials"}, "ground_state": {"method": "r²SCAN+rVV10", "program": "dft", "energy_above_hull_meV_per_atom": 40, "band_gap_eV": 0.8, "band_gap_with_spin_orbit_eV": 0.67, "magnetic_order": "none"}, "notes_on_the_results": {"notes": ["The remaining notes are on the crystal's structure and ground state.", "Another structure of this formula, one built by analogy with a form of GeSe₂, in space group I-42d, lies 15 meV per atom below the crystal.", "The ground state's band edges weren't searched for again with spin–orbit coupling, so its gap with that may be too wide."]}, "run_times": {"this_property": ["HSE06 single point with band energies (18 atoms, 24 k-points, bands at 4 k-points): 62 s on 32 vCPUs (AMD EPYC).", "HSE06 single point with band energies (18 atoms, 9 k-points, bands at 1 k-point): 26 s on 16 vCPUs (AMD EPYC).", "HSE06+SOC single point with band energies (18 atoms, 9 k-points, bands at 1 k-point): 89 s on 32 vCPUs (AMD EPYC).", "Together these used 87 vCPU-minutes."]}}